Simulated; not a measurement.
{"formula": "Rb3BiSb2O6", "space_group": "P-3m1", "property": "band gap", "method": {"name": "HSE06, without phonons or spin–orbit coupling, but for the values that name the coupling", "program": "dft", "known_error": "In our tests on 56 compounds of Tl, Pb or Bi, HSE06 without spin–orbit coupling missed the measured gap by 0.5 eV on average, and was usually too wide."}, "notes": ["The change that spin–orbit coupling makes to the gap is from HSE06 made self-consistent with it.", "In our tests on 16 gaps under 4 eV, HSE06 with the coupling was 0.2 eV narrower than measured on average, and it can be 1 eV narrower in an ionic crystal."], "structure": {"cell": {"a": 6.208, "c": 7.503}, "sites": [["Rb", "1a", 0, 0, 0], ["Rb", "2d", "1/3", "2/3", 0.3478], ["Bi", "1b", 0, 0, 0.5], ["Sb", "2d", "1/3", "2/3", 0.8116], ["O", "6i", 0.1743, 0.8257, 0.6896]], "relaxed_in": "r²SCAN", "starting_structure": "a guess, made by putting other elements into another crystal's structure, and relaxing or resizing it with learned potentials"}, "values": {"band_gap_eV": 2.43, "gap_type": "direct", "valence_top_at": "A", "conduction_bottom_at": "A", "least_direct_gap_eV": 2.43, "band_gap_with_spin_orbit_eV": 1.77, "least_direct_gap_with_spin_orbit_eV": 1.77}, "ground_state": {"method": "r²SCAN", "program": "dft", "energy_above_hull_meV_per_atom": 0, "band_gap_eV": 1.93, "band_gap_with_spin_orbit_eV": 1.31, "magnetic_order": "none"}, "run_times": {"this_property": ["HSE06 single point with band energies (12 atoms, 36 k-points, bands at 1 k-point): 8 s on 16 vCPUs (AMD EPYC).", "HSE06 single point (12 atoms, 18 k-points): 8 s on 16 vCPUs (AMD EPYC).", "HSE06+SOC single point (12 atoms, 18 k-points): 31 s on 16 vCPUs (AMD EPYC).", "Together these used 13 vCPU-minutes."]}}